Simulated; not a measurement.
{"material": "P4₂/mnm CoF₂(100) on P2₁3 RuSi(110)", "family": "junctions of semiconductors and insulators", "design": {"substrate": "RuSi", "film": "CoF2", "fit": 1}, "method": "Our DFT code. r²SCAN+rVV10 with PAW at 480 eV and a dipole correction, on two stoichiometric slabs that meet at one interface, in vacuum. A metal's slab is about 12 Å thick, and another's about 18 to 22 Å, or less in the densest crystals. The learned potential PET-MAD, with D3, thins the strained film, relaxes each slab's far face, and searches the placings of a few stored endings. It moves a magnetic metal, and some other magnets, only as a whole, and those thin as a usual metal does. For up to three pairs of endings, DFT then relaxes up to 6 Å on each side of the interface, with the rest of the film rigid, and the same atoms of each slab alone. The values are those of the pair with the highest work of separation less the cost of its two cuts, which is the potential's less what the bare slabs gain in DFT. Band edges are the unstrained bulk crystals' in HSE06, plus spin–orbit shifts from r²SCAN in VASP where an element is as heavy as Cu (in a magnet, only with Se, Br, Te or I). They are lined up by the atoms' potentials in each slab's middle, and followed to the interface along any field there. Where a metal's carriers enter r²SCAN's own bands, they are read just behind the relaxed atoms. The crystals were relaxed once beforehand in VASP's r²SCAN+rVV10, and PET-MAD ranked their faces.", "check_against_measurements": {"summary": "The valence offsets were compared with published measurements on 103 pairs, whatever face was measured, and the conduction offsets on 40, many of them derived from measured gaps. They were 0.91 and 0.93 eV off (root mean square). Half of the valence offsets were within 0.38 eV, but 19 missed by over 1 eV, and the worst by 3.9 eV. Sorted afterwards, those with a face that is said to be made neutral by a partly filled plane, or with a warning of a field, did no better than predicting no change, and those with a gap of over 6 eV were about 1.2 eV off. The work and the dipole are unchecked. About a fifth of the library was added after this comparison: most of its magnets, ordered alloys and semimetals, every crystal of over 24 atoms, and those with Pr, Nd or a noble gas.", "properties": {"valence offset": {"bar": "missed, with a mean error in a change of 0.92 eV, against a bar of 0.35 and 1.76 for predicting no change", "least_change_taken_as_resolved": "0.95 eV"}, "conduction offset": {"bar": "missed, with a mean error in a change of 0.70 eV, against a bar of 0.35 and 1.42 for predicting no change", "least_change_taken_as_resolved": "0.95 eV"}}}, "no_result": "The electrons did not reach self-consistency.", "run_times": ["structure search with the learned potential PET-MAD and D3 (104 atoms): 239 s on 16 vCPUs (AMD EPYC).", "r²SCAN+rVV10 potentials and edges of a bulk crystal in our DFT code, 2 runs (6 to 8 atoms): 6 s each on 16 vCPUs (AMD EPYC).", "HSE06 band edges of a bulk crystal in our DFT code, 2 runs (6 to 8 atoms): 8 to 9 s each on 16 vCPUs (AMD EPYC).", "r²SCAN+rVV10 relaxation of a slab in our DFT code, with no result: 12,422 s on 16 vCPUs (Intel Xeon).", "r²SCAN+rVV10 relaxation of a slab in our DFT code, 2 runs (48 to 56 atoms): 95 to 182 s each on 16 vCPUs (AMD EPYC, Intel Xeon).", "r²SCAN+rVV10 single point of a slab in our DFT code, 2 runs (48 to 56 atoms): 80 to 89 s each on 16 vCPUs (AMD EPYC, Intel Xeon)."]}